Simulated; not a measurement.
{"formula": "FrMgP", "space_group": "P4/nmm", "property": "relaxed structure and formation energy", "method": {"name": "r²SCAN+rVV10", "program": "dft", "known_error": "On layered crystals in our tests, it missed measured formation enthalpies by 0.08 eV per atom and volumes by 1.9% on average."}, "notes": ["A learned potential took the relaxation's first steps, and DFT finished it. No distortion of lower symmetry was looked for, except any that an order of spins or orbitals brings, so the crystal may be unstable against one.", "The values with spin–orbit coupling rest on a further run, with no atom moved. All the others leave it out.", "The hull is built from a list of measured and predicted phases of these elements, in the same method. Most of those were relaxed by a learned potential and then loosely by DFT, which in a few left the potential's cell as it was.", "Our list of phases has no other structure of this formula, so none was compared.", "Nearly all the compounds of Fr from which the hull is built are copies of like elements' compounds, so a missing competing phase is likelier than usual.", "Francium has no stable isotope, so this crystal is radioactive.", "The gap in r²SCAN+rVV10 is typically 20 to 30% too narrow, by our tests."], "values": {"formation_energy_eV_per_atom": -0.769, "energy_above_hull_meV_per_atom": 0, "band_gap_eV": 1.72, "gap_is_direct": true, "least_direct_gap_eV": 1.72, "density_g_per_cm3": 5.14, "volume_Å3_per_atom": 29.99, "magnetic_order": "none", "formation_energy_with_spin_orbit_eV_per_atom": -0.775, "band_gap_with_spin_orbit_eV": 1.66, "least_direct_gap_with_spin_orbit_eV": 1.66, "dimensions_of_bonding": 2, "is_polar": false, "nearest_neighbours_Å": {"Mg–P": 2.63, "Fr–P": 3.63}, "neighbours": {"Fr": "6 P (4 at 3.63, 1 at 4.41 and 1 at 4.50 Å), 4 Mg at 3.85 Å and 4 Fr at 4.14 Å", "Mg": "4 P at 2.63 Å [MgP₄ tetrahedron, angles 106 to 117°]", "P": "4 Mg at 2.63 Å and 6 Fr (4 at 3.63, 1 at 4.41 and 1 at 4.50 Å)"}, "shortest_distances_of_other_pairs_Å": {"Mg–Mg": 3.18}, "lowest_mixture_of_other_formulas": [{"formula": "FrMg4P3", "space_group": "P4/mmm", "share_of_atoms": 0.667, "formation_energy_eV_per_atom": -0.799, "structure_is_by_analogy": true}, {"formula": "Fr4P3", "space_group": "Cmcm", "share_of_atoms": 0.194, "formation_energy_eV_per_atom": -0.473, "structure_is_by_analogy": true}, {"formula": "Fr", "share_of_atoms": 0.139}], "energy_above_that_mixture_meV_per_atom": -144}, "structure": {"origin_choice": 2, "cell": {"a": 4.496, "c": 8.902}, "sites": [["Fr", "2c", 0.25, 0.25, 0.351], ["Mg", "2a", 0.75, 0.25, 0], ["P", "2c", 0.25, 0.25, 0.846]], "relaxed_in": "r²SCAN+rVV10", "before_relaxation": {"source": "a guess, made by putting other elements into another crystal's structure, with its cell estimated from like compounds, by learned potentials and a fit to DFT's volumes", "space_group": "P4/nmm", "origin_choice": 2, "cell": {"a": 4.572, "c": 8.722}, "sites": [["Fr", "2c", 0.25, 0.25, 0.3532], ["Mg", "2a", 0.75, 0.25, 0], ["P", "2c", 0.25, 0.25, 0.84]]}}, "notes_on_the_results": {"notes": ["Through its 4 P, Mg shares edges with 4 Mg, and corners with 4 Mg (Mg–P–Mg 117°). That count leaves out Fr.", "The strongest bonds, judged by their lengths, form layers, and the shortest contact between those is Fr–Fr at 4.14 Å.", "The formation energy is relative to bcc Fr (a calculated form, as the solid has never been made), hcp Mg and black P (measured enthalpies usually start from red P or else from white P, which lies higher).", "The relaxed crystal is itself among the listed phases, one built by analogy with a form of KMgP.", "No moments survive from a start with parallel spins.", "The band gap is direct, at Γ."]}, "run_times": {"relaxation_and_ground_state": ["The learned potential PET-MAD, first guess at the structure, which DFT may not use (6 atoms): 13 s on 4 vCPUs (AMD EPYC).", "r²SCAN+rVV10 single point, 3 runs (6 atoms): from 15 s (216 k-points) to 26 s (75 k-points, spin-polarised) on 4 vCPUs (Intel Xeon), summing to 64 s.", "r²SCAN+rVV10 relaxation (6 atoms, 75 k-points, 5 steps): 48 s on 4 vCPUs (Intel Xeon).", "r²SCAN+rVV10 single point with band energies, 2 runs (6 atoms, 75 k-points): 17 s (bands at 58 k-points) and 20 s (bands at 3 k-points) on 4 vCPUs (Intel Xeon).", "r²SCAN+rVV10+SOC single point with band energies (6 atoms, 36 k-points, bands at 10 k-points): 80 s on 4 vCPUs (Intel Xeon).", "Together these used 16 vCPU-minutes."]}}